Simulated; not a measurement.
{"title": "Ordered monolayers of R–NH₂ (R = octyl) on bare RuO₂(110)", "method": "Plane-wave PAW DFT in VASP 6.6.1, at 0 K with no vibrations. rev-vdW-DF2 relaxed the structures, and r²SCAN+rVV10, optB88-vdW and BEEF-vdW are single points on those. The three vdW-DFs use VASP's recommended PAW datasets at 500 eV, and r²SCAN+rVV10 harder ones at 600 eV. The single points have real-space projectors, a dipole correction and on a metal a finer mesh of k-points than the relaxations. Smearing is Gaussian, of 0.15 eV on a metal and otherwise 0.03, and energies are extrapolated to none. At each density, rigid molecules with extended chains were packed from random starts, the learned potential PET-MAD-S with D3 relaxed and varied the best of those, and DFT relaxed the lowest few. The free molecule is the lowest of up to four conformers, with its chain extended. A second search on the potential began from the lowest arrangements of the heads and their protons that it had found with ethyl tails.", "known_errors": "This kind of calculation missed our marks against measured monolayers, each of which was compared at its measured density, or else at the one with the lowest energy per molecule. For 33 layers the change of work function was off by 0.5 to 0.6 eV (69 to 87%, by the functional), mostly too negative, which is about as poor as guessing one value. Only 8 of those were measured from a clean face, and there rev-vdW-DF2 was off by 0.4 eV (56%). The tilts of 22 were off by 23° (109%), mostly too large. The thicknesses of 13 were off by 18%, and the densities of 18 by 19%, both mostly too small. The energies are unchecked. A second, harder search of 55 random layers found a packing over 0.1 eV lower for 3 of them, by up to 0.3 eV (16%). It moved their changes of work function, which depend strongly on the packing, by about 0.14 eV (12%) on average, and by up to 1.6 eV. Finer k-points moved 16 layers' energies by at most 0.02 eV (0.3% on average). The layer is a perfect crystal with at most three molecules in its cell, on a flat face. So small a cell can space the heads unevenly, which overstates a layer's crowding. A real layer has disordered chains, domains and pinholes, and may rebuild the face, as thiolates do on Cu, Ag and Au by binding adatoms. The search started from the stated form of the head, with acidic protons free to move, so another form may be lower. No barrier to forming the layer, or to its falling apart, was calculated. The energies leave out the entropy that a gas loses on binding, and any solvent, so they don't by themselves say which density forms. ", "face": {"name": "bare RuO₂(110)", "made": "The slab was cut from the bulk crystal, with 3 trilayers. The lowest is held at the bulk's places. It keeps the lattice constants of r²SCAN+rVV10, and was relaxed again in each layer's own cell.", "caveat": "This slab's lowest state is magnetic in r²SCAN+rVV10, and more weakly so in RPBE, which wasn't checked against a measurement. The values here are with no spin."}, "molecule": {"formula": "C₈H₁₉N", "smiles": "NCCCCCCCC", "R": "octyl"}, "equation": "R–NH₂ → RNH₂*", "notation": "* marks what is on the face, and a negative energy is downhill from the clean face and the gas. A tilt is from the face's normal, and the thickness runs from the clean face's highest atom to each molecule's highest, both other than H, and is averaged over the cell's molecules. The change of work function is that of the vacuum level over the face, against that under the slab.", "layers": [{"molecules_per_nm²": 5.1, "area_per_molecule_Å²": 19.6, "molecules_in_the_cell": 2, "k_points": "7×7", "energy_of_the_equation_per_molecule_eV": {"rev-vdW-DF2": -1.96, "r²SCAN+rVV10": -2.1, "optB88-vdW": -2.28, "BEEF-vdW": -1.35}, "energy_per_area_in_rev-vdW-DF2_eV_per_nm²": -10.0, "change_of_work_function_eV": {"rev-vdW-DF2": -2.83, "r²SCAN+rVV10": -2.76, "optB88-vdW": -2.81, "BEEF-vdW": -2.76}, "work_function_of_the_clean_slab_eV": {"rev-vdW-DF2": 5.7, "r²SCAN+rVV10": 5.61, "optB88-vdW": 5.75, "BEEF-vdW": 5.78}, "tilt_of_each_tail_degrees": [17, 22], "thickness_Å": 10.1, "gauche_bonds_within_the_cell's_tails": 1, "each_molecule's_bonds_to_the_face_Å": ["N–Ru 2.21", "N–Ru 2.21"], "packings_relaxed_with_the_potential": 239, "DFT's_other_packings_above_it_eV_per_molecule": [0.03, 0.13], "doubts": ["Some of these results are doubtful; see the notes after them."], "notes_on_the_results": {"doubts": ["A run with spin in rev-vdW-DF2, on the relaxations' k-points, kept 1.2 μB a cell, which the values leave out."]}}, {"molecules_per_nm²": 3.4, "area_per_molecule_Å²": 29.4, "molecules_in_the_cell": 2, "k_points": "5×7", "energy_of_the_equation_per_molecule_eV": {"rev-vdW-DF2": -2.48, "r²SCAN+rVV10": -2.61, "optB88-vdW": -2.81, "BEEF-vdW": -1.86}, "energy_per_area_in_rev-vdW-DF2_eV_per_nm²": -8.4, "change_of_work_function_eV": {"rev-vdW-DF2": -1.9, "r²SCAN+rVV10": -1.85, "optB88-vdW": -1.89, "BEEF-vdW": -1.86}, "work_function_of_the_clean_slab_eV": {"rev-vdW-DF2": 5.67, "r²SCAN+rVV10": 5.61, "optB88-vdW": 5.75, "BEEF-vdW": 5.79}, "tilt_of_each_tail_degrees": [56, 55], "thickness_Å": 6.8, "gauche_bonds_within_the_cell's_tails": 0, "each_molecule's_bonds_to_the_face_Å": ["N–Ru 2.18", "N–Ru 2.18"], "packings_relaxed_with_the_potential": 240, "DFT's_other_packings_above_it_eV_per_molecule": [0.02, 0.04], "doubts": ["Some of these results are doubtful; see the notes after them."], "notes_on_the_results": {"doubts": ["A run with spin in rev-vdW-DF2, on the relaxations' k-points, kept 1.6 μB a cell, which the values leave out."]}}, {"molecules_per_nm²": 2.55, "area_per_molecule_Å²": 39.2, "molecules_in_the_cell": 1, "k_points": "7×7", "energy_of_the_equation_per_molecule_eV": {"rev-vdW-DF2": -2.74, "r²SCAN+rVV10": -2.86, "optB88-vdW": -3.06, "BEEF-vdW": -2.12}, "energy_per_area_in_rev-vdW-DF2_eV_per_nm²": -7.0, "change_of_work_function_eV": {"rev-vdW-DF2": -1.79, "r²SCAN+rVV10": -1.75, "optB88-vdW": -1.77, "BEEF-vdW": -1.74}, "work_function_of_the_clean_slab_eV": {"rev-vdW-DF2": 5.68, "r²SCAN+rVV10": 5.6, "optB88-vdW": 5.75, "BEEF-vdW": 5.78}, "tilt_of_each_tail_degrees": [64], "thickness_Å": 5.3, "gauche_bonds_within_the_cell's_tails": 0, "each_molecule's_bonds_to_the_face_Å": ["N–Ru 2.14"], "packings_relaxed_with_the_potential": 240, "DFT's_other_packings_above_it_eV_per_molecule": [0.02, 0.03], "doubts": ["Some of these results are doubtful; see the notes after them."], "notes_on_the_results": {"doubts": ["A run with spin in rev-vdW-DF2, on the relaxations' k-points, kept 1.3 μB a cell, which the values leave out."]}}], "between_the_densities": {"molecules_per_nm²_with_the_lowest_energy_per_molecule": {"rev-vdW-DF2": 2.55, "r²SCAN+rVV10": 2.55, "optB88-vdW": 2.55, "BEEF-vdW": 2.55}, "one_density_is_within_0.05_eV_of_the_lowest_in_every_method": true, "energy_of_each_added_molecule_eV": {"from 2.55 to 3.40 per nm²": {"rev-vdW-DF2": -1.7, "r²SCAN+rVV10": -1.9, "optB88-vdW": -2.1, "BEEF-vdW": -1.1}, "from 3.40 to 5.10 per nm²": {"rev-vdW-DF2": -0.9, "r²SCAN+rVV10": -1.1, "optB88-vdW": -1.2, "BEEF-vdW": -0.3}}, "note": "An added molecule's energy is a small difference between two layers, which magnifies their errors several times."}, "structure_of_one_layer": {"molecules_per_nm²": 5.1, "cell_Å": [[5.139, -3.485, 0.0], [3.544, 5.227, 0.0], [0.0, 0.0, 42.0]], "atoms_Å": ["O 2.57 -1.74 1.00 held", "Ru 4.34 0.87 2.23 held", "Ru 3.85 -2.61 2.23 held", "O 6.32 1.02 2.23 held", "O 4.94 -1.02 2.23 held", "O 2.57 -1.74 3.46 held", "O 4.34 0.87 4.14", "Ru 2.57 -1.74 5.40", "Ru 3.06 1.74 5.36", "O 4.54 -1.60 5.39", "O 4.14 3.35 5.39", "O 4.34 0.87 6.59", "O 5.15 -3.46 7.37", "Ru 4.34 0.90 8.51", "Ru 1.32 -0.87 8.63", "O 3.73 2.78 8.56", "O 2.38 0.75 8.60", "O 5.19 -3.40 9.74", "O 0.00 -0.00 1.00 held", "Ru 1.77 2.61 2.23 held", "Ru 1.28 -0.87 2.23 held", "O 3.75 2.76 2.23 held", "O 2.37 0.73 2.23 held", "O 0.00 -0.00 3.46 held", "O 6.91 -0.87 4.14", "Ru 5.14 -3.49 5.42", "Ru 5.63 -0.00 5.36", "O 1.97 0.14 5.39", "O 6.72 1.60 5.39", "O 6.91 -0.87 6.59", "O 2.57 -1.73 7.33", "Ru 6.90 -0.85 8.52", "Ru 3.83 -2.58 8.63", "O 6.31 1.03 8.57", "O 4.93 -0.98 8.58", "O 2.51 -1.82 9.89", "N 6.64 -0.84 10.71", "C 7.30 0.14 11.61", "C 6.69 0.34 13.00", "C 7.70 1.02 13.94", "C 7.07 1.53 15.24", "C 6.57 0.46 16.21", "C 5.96 1.06 17.47", "C 5.52 0.02 18.51", "C 4.91 0.64 19.77", "H 6.69 -1.81 11.04", "H 5.64 -0.65 10.64", "H 7.34 1.10 11.08", "H 8.36 -0.14 11.72", "H 5.81 0.99 12.93", "H 6.34 -0.61 13.44", "H 8.16 1.87 13.40", "H 8.52 0.31 14.17", "H 7.80 2.17 15.77", "H 6.22 2.20 14.98", "H 5.82 -0.19 15.71", "H 7.41 -0.21 16.48", "H 5.09 1.69 17.19", "H 6.69 1.75 17.94", "H 6.38 -0.60 18.79", "H 4.78 -0.66 18.04", "H 4.03 1.26 19.52", "H 5.64 1.29 20.28", "H 4.59 -0.13 20.48", "N 4.26 1.17 10.70", "C 3.65 0.21 11.66", "C 3.24 0.80 13.01", "C 2.96 -0.26 14.07", "C 2.42 0.37 15.35", "C 2.04 -0.61 16.46", "C 1.49 0.10 17.69", "C 1.06 -0.85 18.81", "C 0.48 -0.12 20.02", "H 3.67 2.00 10.62", "H 5.17 1.55 11.00", "H 4.34 -0.63 11.84", "H 2.79 -0.26 11.16", "H 4.00 1.51 13.39", "H 2.32 1.40 12.89", "H 3.88 -0.83 14.28", "H 2.23 -0.99 13.67", "H 3.17 1.09 15.74", "H 1.53 0.98 15.10", "H 1.29 -1.33 16.08", "H 2.93 -1.21 16.74", "H 0.63 0.72 17.40", "H 2.25 0.80 18.08", "H 1.92 -1.46 19.13", "H 0.31 -1.56 18.42", "H -0.39 0.49 19.74", "H 1.23 0.57 20.47", "H 0.16 -0.82 20.81"]}, "run_times": ["rev-vdW-DF2 relaxation of a molecule in VASP, with the learned potential PET-MAD-S choosing the steps, 2 runs (28 atoms): 209 to 240 s each on 32 vCPUs (AMD EPYC, Intel Xeon).", "single points of a molecule in VASP, in rev-vdW-DF2, optB88-vdW, BEEF-vdW (28 atoms): 288 s on 32 vCPUs (AMD EPYC).", "single points of a molecule in VASP, in r²SCAN+rVV10 (28 atoms): 267 s on 32 vCPUs (AMD EPYC).", "search over packings with the learned potential PET-MAD-S and D3, 12 runs (56 to 110 atoms): 271 to 593 s each on 32 vCPUs (AMD EPYC, Intel Xeon).", "rev-vdW-DF2 relaxation in VASP, with the learned potential PET-MAD-S choosing the steps, 13 runs (54 to 110 atoms): 1,926 to 11,337 s each on 32 vCPUs (AMD EPYC, Intel Xeon).", "rev-vdW-DF2 relaxation in VASP, with the learned potential PET-MAD-S choosing the steps, 4 runs (36 atoms): 1,876 to 2,635 s each on 16 vCPUs (AMD EPYC).", "single points in VASP, in rev-vdW-DF2, optB88-vdW, BEEF-vdW, 7 runs (54 to 110 atoms): 2,566 to 8,462 s each on 32 vCPUs (AMD EPYC, Intel Xeon).", "single points in VASP, in r²SCAN+rVV10, 6 runs (36 to 110 atoms): 3,529 to 10,721 s each on 32 vCPUs (AMD EPYC, Intel Xeon).", "single points in VASP, in rev-vdW-DF2, with spin, 3 runs (64 to 110 atoms): 1,294 to 2,855 s each on 32 vCPUs (AMD EPYC, Intel Xeon).", "single points in VASP, in rev-vdW-DF2, optB88-vdW, BEEF-vdW, 2 runs (36 atoms): 4,511 to 7,640 s each on 16 vCPUs (AMD EPYC).", "search over packings with the learned potential PET-MAD-S and D3, 6 runs (46 to 64 atoms): 242 to 458 s each on 16 vCPUs (AMD EPYC, Intel Xeon)."]}